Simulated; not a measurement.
{"material": "Pbam PbZrO₃(001) on P4/nmm LaSF(001)", "family": "junctions of semiconductors and insulators", "design": {"substrate": "LaSF", "film": "PbZrO3", "fit": 1}, "method": "One abrupt interface between two stoichiometric slabs in vacuum, at 0 K, with the film strained to the substrate. Indices are on the axes of each space group's standard setting. Each crystal was relaxed beforehand in r²SCAN+rVV10 in VASP. The learned potential PET-MAD ranked its faces and endings, and with D3 chose the arrangement, and but for magnetic metals and some other magnets set the film's thinning and inner displacements and each slab's far face, which DFT holds as they are. r²SCAN+rVV10 in our DFT code (PAW, 480 eV, dipole correction) relaxed up to 6 Å on each side of the interface, and the same atoms of each slab alone, for up to three pairs of endings. The values are those of the pair with the highest work of separation less the cost of its two cuts, which is the potential's less what the bare slabs gain in DFT. Band edges are those of the unstrained bulk crystals in HSE06, plus any spin–orbit shift from r²SCAN in VASP, lined up by the atoms' potentials in each slab's middle, and followed to the interface along any field there.", "check_against_measurements": {"summary": "The valence offsets were compared with published measurements on 103 pairs, whatever face was measured, and the conduction offsets on 40, many of them derived from measured gaps. They were 0.91 and 0.93 eV off (root mean square). Half of the valence offsets were within 0.38 eV, but 19 missed by over 1 eV, and the worst by 3.9 eV. Sorted afterwards, those with a face that is said to be made neutral by a partly filled plane, or with a warning of a field, did no better than predicting no change, and those with a gap of over 6 eV were about 1.2 eV off. The work and the dipole are unchecked. About a fifth of the library was added after this comparison: most of its magnets, ordered alloys and semimetals, every crystal of over 24 atoms, and those with Pr, Nd or a noble gas.", "properties": {"valence offset": {"bar": "missed, with a mean error in a change of 0.92 eV, against a bar of 0.35 and 1.76 for predicting no change", "least_change_taken_as_resolved": "0.95 eV"}, "conduction offset": {"bar": "missed, with a mean error in a change of 0.70 eV, against a bar of 0.35 and 1.42 for predicting no change", "least_change_taken_as_resolved": "0.95 eV"}}}, "warnings": ["Only those faces of PbZrO₃ that have small cells were tried, so it may have one of lower energy.", "Nothing tests how far the two crystals would react in time, or whether this interface could be grown. Other faces, endings or oxygen contents can give very different values."], "caution": "Some of these results are doubtful; see the notes after them.", "substrate": {"formula": "LaSF", "space_group": "P4/nmm", "lattice_lengths_A": [4.039, 4.039, 6.932], "face": "(001)", "cells_in_the_ending": 1, "outer_planes_before_relaxing": "S, La at 0.8 Å, F₂ at 2.4 Å", "on_the_relaxed_bare_face": "each element's outermost atom lies at a depth of 0.0 Å for S, 0.9 Å for La and 2.5 Å for F", "hse06_gap_eV": 2.35, "r2scan_rvv10_gap_without_spin_orbit_coupling_eV": 1.82, "spin_orbit_coupling_included": true, "bare_ionisation_energy_eV": 7.01, "bare_electron_affinity_eV": 4.66}, "film": {"formula": "PbZrO3", "space_group": "Pbam", "lattice_lengths_A": [5.88, 11.804, 8.193], "face": "(001)", "cells_in_the_ending": 1, "outer_planes_before_relaxing": "Zr₄O₄, O₄ at 0.5 Å, Pb₄O₄ at 2.3 Å", "on_the_relaxed_bare_face": "each element's outermost atom lies at a depth of 0.0 Å for O, 0.7 Å for Zr and 2.4 Å for Pb", "note": "The lattice lengths are the unstrained crystal's, and the bare levels the strained film's.", "hse06_gap_eV": 3.53, "r2scan_rvv10_gap_without_spin_orbit_coupling_eV": 3.12, "spin_orbit_coupling_included": true, "bare_ionisation_energy_eV": 6.04, "bare_electron_affinity_eV": 2.5}, "fit": "1 cell of PbZrO₃(001) on 4 of LaSF(001), with [100] along [110], in 65.2 Å² and 192 atoms; the film is strained by −2.9% and −3.2% in the plane and +2.6% along its normal", "values": {"valence_offset_eV": -0.57, "conduction_offset_eV": 0.61, "work_of_separation_J_per_m2": 1.36, "shortest_distance_across_A": 2.37, "interface_dipole_eV": -1.54, "alignment": "straddling (type I), with the lower conduction edge in LaSF and the higher valence edge in LaSF"}, "standard_errors": {"work_of_separation_J_per_m2": 0.1, "valence_offset_eV": 0.26, "conduction_offset_eV": 0.26, "interface_dipole_eV": 0.27, "shortest_distance_across_A": 0.02}, "definitions": {"valence_offset_eV": "The film's valence edge less the substrate's.", "conduction_offset_eV": "The film's conduction edge less the substrate's.", "work_of_separation_J_per_m2": "The energy to part the interface into two relaxed slabs, with the film still strained.", "shortest_distance_across_A": "The shortest distance between an atom of the substrate and one of the film.", "interface_dipole_eV": "How far joining raises the film's levels against the substrate's, from where a common vacuum level puts them.", "standard_errors": "Rough allowances for tied endings, a field in a slab, charge in r²SCAN's bands or a semimetal's gap on the k-mesh. They aren't statistical, and leave out the method's own error."}, "search": ["the learned potential PET-MAD, with D3's dispersion, relaxed 30 placings of 3 pairs of endings, and has a work of separation of 1.24 J/m² for this one", "LaSF ends, before relaxing and in one cell of its face, in S, La at 0.8 Å, F₂ at 2.4 Å", "PbZrO₃ ends, before relaxing and in one cell of its face, in Zr₄O₄, O₄ at 0.5 Å, Pb₄O₄ at 2.3 Å"], "other_endings": ["in the same DFT with PbZrO₃ ending in O₄, Zr₄O₄ at 0.5 Å, Pb₄O₄ at 2.4 Å, which ranks 0.19 J/m² behind: valence offset −0.04 eV, conduction offset +1.14 eV, dipole −1.00 eV and work of separation 1.16 J/m², with a bare ionisation energy of 6.05 eV for PbZrO₃ and O–La nearest across (its joined cell's furthest atom, of O, moved 0.72 Å)", "in the same DFT with PbZrO₃ ending in Pb₄O₄, Zr₄O₄ at 1.9 Å, O₄ at 2.3 Å, which ranks 1.02 J/m² behind: valence offset +1.59 eV, conduction offset +2.77 eV, dipole −0.08 eV and work of separation 0.34 J/m², with a bare ionisation energy of 5.35 eV for PbZrO₃ and Pb–S nearest across (its joined cell's furthest atom, of O, moved 0.74 Å)", "another pair of endings ties with the first, in this ranking or in the potential's alone, so its values could have come first"], "bonding": "shortest distance across 2.37 Å (O–La, the film's atom first); contacts within 1.17 times their covalent radii and 0.7 Å of both atoms' shortest: O–La 6.1 per nm² at 2.37–3.04 Å, Zr–S 6.1 per nm² at 2.66–2.80 Å", "structure": {"cell_A": [[4.039, 4.039, 0.0], [-8.077, 8.077, 0.0], [0.0, 0.0, 57.6]], "symbols": "S La F F La S S La F F La S S La F F La S S La F F La S S La F F La S S La F F La S S La F F La S S La F F La S S La F F La S S La F F La S S La F F La S S La F F La S Pb Pb Pb Pb O O O O O O O O Zr Zr Zr Zr O O O O Pb Pb Pb Pb O O O O O O O O Zr Zr Zr Zr O O O O Pb Pb Pb Pb O O O O O O O O Zr Zr Zr Zr O O O O Pb Pb Pb Pb O O O O O O O O Zr Zr Zr Zr O O O O Pb Pb Pb Pb O O O O O O O O Zr Zr Zr Zr O O O O Pb Pb Pb Pb O O O O O O O O Zr Zr Zr Zr O O O O", "substrate_atoms": 72, "positions_from_the_learned_potential_A": [[-2.02, 4.04, 6.55], [-4.03, 6.05, 7.44], [-4.03, 4.03, 9.06], [-2.02, 6.05, 9.06], [-2.02, 4.04, 10.66], [-4.04, 6.06, 11.49], [-2.02, 4.04, 13.59], [-4.04, 6.06, 14.42], [-4.04, 4.04, 16.01], [-2.02, 6.06, 16.01], [-2.02, 4.04, 17.6], [-4.04, 6.06, 18.42], [-2.02, 4.04, 20.53], [-4.04, 6.07, 21.38], [-3.98, 4.05, 22.86], [-2.01, 6.01, 22.88], [-2.07, 4.06, 24.32], [-3.98, 6.01, 25.22], [-2.02, 8.08, 6.55], [-4.03, 10.09, 7.44], [-4.03, 8.07, 9.06], [-2.02, 10.09, 9.06], [-2.02, 8.08, 10.66], [-4.04, 10.1, 11.49], [-2.02, 8.08, 13.59], [-4.04, 10.1, 14.42], [-4.04, 8.08, 16.01], [-2.02, 10.1, 16.01], [-2.02, 8.08, 17.6], [-4.04, 10.1, 18.42], [-2.02, 8.08, 20.53], [-4.03, 10.09, 21.36], [-4.05, 8.12, 23.03], [-2.05, 10.11, 23.01], [-2.18, 8.21, 25.23], [-4.19, 10.27, 25.31], [-6.06, 8.08, 6.55], [0.0, 2.01, 7.44], [-8.07, 8.07, 9.06], [-6.06, 10.09, 9.06], [-6.06, 8.08, 10.66], [0.0, 2.02, 11.49], [-6.06, 8.08, 13.59], [0.0, 2.02, 14.42], [0.0, 0.0, 16.01], [2.02, 2.02, 16.01], [-6.06, 8.08, 17.6], [0.0, 2.02, 18.42], [-6.06, 8.08, 20.53], [-0.01, 2.01, 21.33], [-8.05, 8.08, 22.9], [1.98, 2.04, 22.96], [-6.1, 8.09, 24.36], [-0.04, 1.89, 25.29], [2.02, 4.04, 6.55], [0.0, 6.05, 7.44], [0.01, 4.03, 9.06], [2.02, 6.05, 9.06], [2.02, 4.04, 10.66], [0.0, 6.06, 11.49], [2.02, 4.04, 13.59], [0.0, 6.06, 14.42], [0.0, 4.04, 16.01], [2.02, 6.06, 16.01], [2.02, 4.04, 17.6], [0.0, 6.06, 18.42], [2.02, 4.04, 20.53], [-0.02, 6.08, 21.34], [0.01, 4.03, 23.02], [2.0, 6.03, 22.98], [1.79, 4.09, 24.86], [-0.1, 6.24, 25.24], [-6.05, 8.02, 51.05], [2.58, 4.36, 51.05], [-1.92, 7.93, 51.05], [-1.57, 4.44, 51.04], [0.42, 1.53, 50.81], [-3.9, 10.85, 50.81], [-0.34, 6.31, 50.81], [-3.14, 6.06, 50.81], [-5.71, 6.71, 49.15], [2.23, 5.66, 49.15], [-0.24, 4.1, 49.14], [-3.24, 8.28, 49.15], [-3.75, 6.21, 48.8], [0.27, 6.17, 48.8], [0.26, 2.14, 48.8], [-3.74, 10.24, 48.8], [-3.75, 4.17, 48.7], [-5.78, 10.22, 48.69], [-7.8, 8.21, 48.19], [-1.74, 6.19, 48.19], [-5.93, 8.13, 46.69], [2.45, 4.25, 46.69], [-1.81, 8.06, 46.69], [-1.67, 4.32, 46.69], [-0.04, 2.38, 46.71], [-3.44, 9.99, 46.7], [0.52, 5.88, 46.7], [-3.99, 6.5, 46.7], [-7.8, 8.21, 45.06], [-1.74, 6.19, 45.06], [-3.76, 4.17, 44.77], [-5.78, 10.22, 44.79], [0.29, 6.19, 44.61], [-3.77, 6.19, 44.62], [-3.76, 10.22, 44.62], [0.29, 2.16, 44.61], [-1.77, 1.87, 44.33], [-5.74, 6.47, 44.33], [-3.47, 8.24, 44.33], [-0.0, 4.13, 44.34], [-5.86, 8.07, 42.5], [2.39, 4.3, 42.51], [-1.85, 8.1, 42.5], [-1.63, 4.26, 42.51], [0.34, 1.7, 42.51], [-3.82, 10.68, 42.51], [-0.17, 6.23, 42.51], [-3.3, 6.14, 42.51], [-5.74, 6.46, 40.69], [-1.77, 1.87, 40.68], [-0.01, 4.13, 40.67], [-3.48, 8.24, 40.68], [-3.77, 6.19, 40.4], [0.29, 6.19, 40.4], [0.29, 2.16, 40.4], [-3.76, 10.22, 40.4], [-3.75, 4.17, 40.24], [-5.78, 10.22, 40.22], [-7.8, 8.21, 39.95], [-1.74, 6.19, 39.96], [-5.94, 8.08, 38.3], [2.46, 4.29, 38.3], [-1.83, 8.04, 38.3], [-1.64, 4.33, 38.3], [-0.06, 2.34, 38.3], [-3.41, 10.04, 38.3], [0.48, 5.88, 38.3], [-3.95, 6.5, 38.3], [-7.8, 8.21, 36.65], [-1.74, 6.19, 36.65], [-3.76, 4.17, 36.36], [-5.78, 10.22, 36.38], [0.29, 6.19, 36.21], [-3.77, 6.19, 36.21], [-3.76, 10.22, 36.21], [0.29, 2.16, 36.21], [-1.77, 1.87, 35.93], [-5.74, 6.47, 35.92], [-3.47, 8.24, 35.93], [-0.0, 4.13, 35.94], [-5.86, 8.07, 34.1], [2.39, 4.3, 34.1], [-1.85, 8.1, 34.1], [-1.63, 4.26, 34.1], [0.34, 1.7, 34.1], [-3.82, 10.68, 34.1], [-0.17, 6.23, 34.1], [-3.3, 6.14, 34.1], [-5.75, 6.53, 32.29], [-1.78, 2.04, 32.28], [0.2, 4.11, 32.42], [-3.41, 8.22, 32.26], [-3.77, 6.16, 32.02], [0.25, 6.14, 32.0], [0.27, 2.14, 32.01], [-3.75, 10.21, 32.01], [-4.02, 4.14, 31.83], [-5.77, 10.1, 31.79], [-7.92, 8.19, 31.51], [-1.77, 5.98, 31.64], [-5.91, 8.18, 29.85], [2.35, 4.06, 29.88], [-1.77, 7.99, 29.89], [-1.81, 4.17, 29.83], [0.11, 2.58, 29.92], [-3.44, 9.88, 29.92], [0.39, 5.81, 29.89], [-3.95, 6.45, 29.89], [0.08, 0.16, 28.22], [-1.75, 5.8, 28.08], [-4.13, 4.13, 27.95], [-5.75, 10.0, 28.22], [0.32, 6.1, 27.85], [-3.83, 6.15, 27.88], [-3.71, 10.18, 27.92], [0.26, 2.21, 27.89], [-1.74, 2.6, 27.84], [-5.79, 6.66, 27.63], [-3.2, 8.18, 27.38], [0.87, 4.15, 27.24]], "relaxed_positions_A": [[-2.02, 4.04, 6.55], [-4.03, 6.05, 7.44], [-4.03, 4.03, 9.06], [-2.02, 6.05, 9.06], [-2.02, 4.04, 10.66], [-4.04, 6.06, 11.49], [-2.02, 4.04, 13.59], [-4.04, 6.06, 14.42], [-4.04, 4.04, 16.01], [-2.02, 6.06, 16.01], [-2.02, 4.04, 17.6], [-4.04, 6.06, 18.42], [-2.02, 4.04, 20.53], [-4.04, 6.06, 21.44], [-3.91, 4.03, 22.91], [-1.98, 5.95, 22.88], [-2.06, 4.12, 24.41], [-3.91, 6.13, 25.44], [-2.02, 8.08, 6.55], [-4.03, 10.09, 7.44], [-4.03, 8.07, 9.06], [-2.02, 10.09, 9.06], [-2.02, 8.08, 10.66], [-4.04, 10.1, 11.49], [-2.02, 8.08, 13.59], [-4.04, 10.1, 14.42], [-4.04, 8.08, 16.01], [-2.02, 10.1, 16.01], [-2.02, 8.08, 17.6], [-4.04, 10.1, 18.42], [-2.02, 8.08, 20.53], [-4.0, 10.06, 21.36], [-4.17, 8.12, 22.92], [-2.05, 10.2, 22.95], [-1.96, 8.22, 26.27], [-4.19, 10.19, 25.55], [-6.06, 8.08, 6.55], [0.0, 2.01, 7.44], [-8.07, 8.07, 9.06], [-6.06, 10.09, 9.06], [-6.06, 8.08, 10.66], [0.0, 2.02, 11.49], [-6.06, 8.08, 13.59], [0.0, 2.02, 14.42], [0.0, 0.0, 16.01], [2.02, 2.02, 16.01], [-6.06, 8.08, 17.6], [0.0, 2.02, 18.42], [-6.06, 8.08, 20.53], [0.0, 2.02, 21.29], [-8.1, 8.09, 23.01], [1.99, 2.04, 23.0], [-6.0, 8.02, 24.44], [0.03, 1.97, 25.51], [2.02, 4.04, 6.55], [0.0, 6.05, 7.44], [0.01, 4.03, 9.06], [2.02, 6.05, 9.06], [2.02, 4.04, 10.66], [0.0, 6.06, 11.49], [2.02, 4.04, 13.59], [0.0, 6.06, 14.42], [0.0, 4.04, 16.01], [2.02, 6.06, 16.01], [2.02, 4.04, 17.6], [0.0, 6.06, 18.42], [2.02, 4.04, 20.53], [-0.03, 6.11, 21.35], [0.02, 4.02, 23.01], [2.05, 6.05, 23.0], [2.0, 4.05, 24.49], [0.05, 6.08, 25.45], [-6.24, 8.02, 51.41], [2.39, 4.35, 51.42], [-2.1, 7.92, 51.41], [-1.75, 4.43, 51.4], [0.23, 1.53, 51.17], [-4.08, 10.84, 51.17], [-0.53, 6.31, 51.17], [-3.32, 6.05, 51.18], [-5.89, 6.71, 49.51], [2.05, 5.66, 49.51], [-0.43, 4.09, 49.5], [-3.42, 8.27, 49.51], [-3.93, 6.2, 49.16], [0.09, 6.17, 49.16], [0.08, 2.13, 49.16], [-3.93, 10.23, 49.16], [-3.94, 4.16, 49.06], [-5.96, 10.21, 49.05], [-7.98, 8.2, 48.56], [-1.92, 6.19, 48.56], [-6.12, 8.12, 47.05], [2.27, 4.24, 47.05], [-1.99, 8.05, 47.05], [-1.85, 4.31, 47.05], [-0.22, 2.38, 47.07], [-3.62, 9.99, 47.07], [0.34, 5.88, 47.07], [-4.18, 6.49, 47.07], [-7.99, 8.2, 45.42], [-1.92, 6.19, 45.42], [-3.94, 4.16, 45.13], [-5.96, 10.21, 45.15], [0.11, 6.18, 44.98], [-3.95, 6.18, 44.98], [-3.95, 10.21, 44.98], [0.11, 2.15, 44.98], [-1.96, 1.86, 44.69], [-5.93, 6.47, 44.69], [-3.66, 8.24, 44.7], [-0.19, 4.13, 44.71], [-6.05, 8.07, 42.87], [2.21, 4.3, 42.87], [-2.03, 8.1, 42.87], [-1.81, 4.26, 42.87], [0.16, 1.7, 42.87], [-4.0, 10.68, 42.87], [-0.36, 6.23, 42.87], [-3.49, 6.13, 42.87], [-5.93, 6.46, 41.05], [-1.96, 1.86, 41.04], [-0.19, 4.13, 41.03], [-3.66, 8.24, 41.04], [-3.95, 6.18, 40.76], [0.11, 6.18, 40.76], [0.11, 2.15, 40.76], [-3.95, 10.21, 40.76], [-3.94, 4.16, 40.61], [-5.96, 10.22, 40.59], [-7.98, 8.2, 40.32], [-1.92, 6.19, 40.32], [-6.12, 8.08, 38.67], [2.28, 4.29, 38.67], [-2.01, 8.03, 38.67], [-1.82, 4.32, 38.67], [-0.25, 2.33, 38.67], [-3.6, 10.03, 38.67], [0.29, 5.88, 38.67], [-4.14, 6.5, 38.67], [-7.99, 8.2, 37.02], [-1.92, 6.19, 37.01], [-3.94, 4.16, 36.73], [-5.96, 10.21, 36.75], [0.11, 6.18, 36.57], [-3.95, 6.18, 36.57], [-3.95, 10.21, 36.57], [0.11, 2.15, 36.57], [-1.96, 1.86, 36.29], [-5.93, 6.47, 36.29], [-3.66, 8.24, 36.29], [-0.19, 4.13, 36.3], [-6.05, 8.07, 34.46], [2.21, 4.3, 34.47], [-2.03, 8.1, 34.46], [-1.81, 4.26, 34.47], [0.16, 1.7, 34.46], [-4.0, 10.68, 34.46], [-0.36, 6.23, 34.46], [-3.49, 6.13, 34.46], [-5.92, 6.54, 32.66], [-1.97, 2.17, 32.61], [0.19, 4.1, 32.77], [-3.51, 8.18, 32.45], [-3.93, 6.11, 32.39], [0.06, 6.13, 32.36], [0.07, 2.13, 32.36], [-3.93, 10.21, 32.38], [-4.38, 4.11, 32.29], [-5.93, 9.98, 32.13], [-8.09, 8.17, 31.9], [-1.96, 5.73, 32.11], [-6.14, 8.19, 30.33], [2.03, 4.06, 30.13], [-1.94, 8.15, 30.35], [-1.87, 4.16, 30.12], [-0.07, 2.53, 30.29], [-3.51, 9.97, 30.27], [0.11, 5.91, 30.23], [-4.23, 6.12, 30.25], [-0.02, 0.12, 28.61], [-1.94, 5.84, 28.17], [-4.37, 4.09, 27.99], [-5.94, 10.01, 28.65], [0.16, 6.07, 28.14], [-4.0, 6.13, 28.23], [-3.95, 10.21, 28.26], [0.08, 2.15, 28.16], [-1.9, 2.52, 28.22], [-5.99, 6.29, 27.73], [-3.59, 8.14, 28.0], [0.6, 4.12, 28.02]], "largest_force_eV_per_A": 0.065}, "notes_on_the_results": {"warnings": ["In the slab of PbZrO₃, the elements' potentials have shifted from the bulk's by amounts that differ by 0.34 eV, and their mean places its edges.", "The joined cell has rearranged, moving an atom of La in LaSF by 1.7 Å, and another search could end elsewhere.", "The crystals have begun to react or mix, and the values include that. These atoms have lost at least half of their shortest bonds to their own crystal, and are bonded to the other: 1 La of LaSF (from F to O)."]}, "run_times": ["structure search with the learned potential PET-MAD and D3 (192 atoms): 521 s on 16 vCPUs (AMD EPYC).", "r²SCAN+rVV10 potentials and edges of a bulk crystal in our DFT code, 2 runs (6 to 40 atoms): 9 to 16 s each on 16 vCPUs (Intel Xeon).", "HSE06 band edges of a bulk crystal in our DFT code (6 atoms): 19 s on 16 vCPUs (Intel Xeon).", "HSE06 band edges of a bulk crystal in our DFT code (40 atoms): 50 s on 60 vCPUs (AMD EPYC).", "r²SCAN+rVV10 relaxation of a slab in our DFT code, 7 runs (72 to 192 atoms): 77 to 2,777 s each on 16 vCPUs (Intel Xeon).", "r²SCAN+rVV10 single point of a slab in our DFT code, 7 runs (72 to 192 atoms): 14 to 591 s each on 16 vCPUs (AMD EPYC, Intel Xeon)."]}